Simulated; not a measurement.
{"material": "amorphous Al₇₀Si₃₀ oxide", "family": "silicate, aluminate and oxynitride glasses", "design": {"Al": 70, "Mg": 0, "Sr": 0, "La": 0, "Y": 0, "Sc": 0, "Ta": 0, "Ti": 0, "nitrogen": 0}, "nominal_atomic_percent": {"Al": 26.41, "Si": 11.32, "O": 62.26}, "method": "One small cell of this glass, which a learned potential quenched from the melt. r²SCAN in the DFT code relaxed the atoms without spin, in a cell whose volume the potential had set, and HSE06 was run on the result. A gap lies between a cell's highest filled and lowest empty levels at Γ, so tail and defect states count. The formation energy is from the elements' crystals and O₂ and N₂ molecules, with no correction. The quench is many orders of magnitude faster than any real melt's, and the glass has no hydrogen or pores, so a deposited film may be denser or lighter. This composition may crystallise or unmix when it is really melted.", "check_against_measurements": "None of these values has been checked against measurements.", "atoms_in_the_cell": {"Al": 22, "O": 51, "Si": 9}, "shows_crystalline_order": false, "formation_energy_ev_per_atom": -3.043, "r2scan_gap_ev": 4.52, "hse06_gap_ev": 5.609, "relaxation": {"converged": true, "steps": 5, "energy_change_ev": -0.053, "largest_force_left_ev_per_angstrom": 0.065}, "structure_from_the_learned_potential": {"cubic_cell_side_angstrom": 10.063, "positions_angstrom": {"Al": [[5.207, 7.258, 5.025], [7.069, 2.781, 4.592], [7.947, 7.561, 4.032], [6.989, 9.882, 5.07], [5.047, 1.088, 7.509], [5.404, 7.843, 0.538], [0.195, 7.092, 9.035], [9.412, 6.944, 1.5], [1.07, 4.471, 0.947], [6.45, 0.143, 2.501], [9.899, 2.837, 6.139], [5.984, 8.735, 7.774], [2.398, 7.255, 0.882], [8.04, 9.327, 9.97], [0.621, 8.547, 3.305], [8.907, 8.715, 7.068], [1.32, 2.227, 9.208], [5.623, 6.058, 7.575], [1.589, 0.538, 7.238], [0.379, 6.325, 5.919], [3.667, 4.528, 9.867], [3.028, 9.13, 9.035]], "O": [[6.835, 4.832, 7.503], [8.474, 3.089, 8.688], [6.462, 6.411, 4.047], [5.431, 6.504, 1.618], [0.056, 9.825, 7.348], [8.587, 0.845, 0.211], [9.205, 6.308, 4.499], [0.102, 5.764, 0.17], [5.375, 2.786, 5.109], [6.617, 9.119, 1.011], [1.163, 7.834, 4.966], [5.665, 7.285, 8.932], [4.72, 9.764, 8.576], [2.656, 8.861, 7.225], [8.197, 3.873, 3.875], [0.878, 2.278, 7.465], [7.638, 9.075, 8.274], [7.275, 1.123, 3.923], [3.78, 8.242, 4.806], [4.009, 5.151, 8.208], [9.001, 8.3, 2.814], [3.726, 8.41, 0.58], [5.593, 1.536, 1.924], [1.253, 0.076, 3.031], [1.932, 0.129, 5.438], [5.962, 4.153, 2.707], [0.303, 1.954, 4.721], [7.524, 3.086, 1.046], [6.036, 2.355, 8.067], [4.492, 5.909, 5.982], [2.725, 5.544, 0.929], [0.136, 2.823, 0.438], [6.324, 8.878, 3.758], [0.159, 4.483, 5.485], [2.134, 0.658, 9.021], [3.601, 1.556, 6.679], [9.605, 7.066, 7.365], [0.437, 4.663, 2.659], [2.238, 3.558, 9.761], [8.028, 2.77, 6.234], [1.753, 7.81, 9.377], [9.133, 7.987, 0.061], [8.283, 8.731, 5.418], [4.997, 3.643, 0.356], [6.129, 7.509, 6.52], [3.001, 3.864, 5.908], [6.018, 0.06, 6.457], [2.951, 2.013, 4.09], [7.989, 6.021, 2.058], [1.122, 7.442, 2.055], [1.891, 6.057, 6.786]], "Si": [[3.812, 2.561, 5.385], [1.56, 1.147, 4.174], [8.631, 2.433, 0.109], [3.227, 5.216, 6.72], [6.47, 5.703, 2.528], [7.247, 3.297, 7.644], [9.519, 4.736, 3.939], [5.944, 3.035, 1.472], [2.477, 8.622, 5.635]]}}, "structure_relaxed_by_dft": {"cubic_cell_side_angstrom": 10.063, "positions_angstrom": {"Al": [[5.177, 7.206, 5.049], [7.069, 2.784, 4.602], [7.933, 7.566, 3.984], [6.979, 9.877, 5.052], [5.056, 1.071, 7.513], [5.398, 7.859, 0.531], [0.191, 7.086, 9.037], [9.415, 6.978, 1.499], [1.062, 4.477, 0.951], [6.489, 0.166, 2.472], [9.912, 2.83, 6.137], [5.972, 8.72, 7.763], [2.4, 7.251, 0.892], [8.035, 9.345, 9.945], [0.634, 8.562, 3.304], [8.902, 8.71, 7.056], [1.316, 2.218, 9.223], [5.615, 6.034, 7.582], [1.576, 0.525, 7.254], [0.384, 6.329, 5.913], [3.654, 4.531, 9.879], [3.024, 9.123, 9.055]], "O": [[6.824, 4.808, 7.497], [8.495, 3.102, 8.678], [6.437, 6.407, 4.048], [5.418, 6.51, 1.601], [0.033, 9.837, 7.348], [8.513, 0.88, 0.22], [9.216, 6.313, 4.478], [0.083, 5.77, 0.188], [5.381, 2.811, 5.132], [6.62, 9.122, 0.985], [1.154, 7.851, 4.974], [5.645, 7.278, 8.929], [4.719, 9.747, 8.58], [2.651, 8.856, 7.242], [8.209, 3.862, 3.881], [0.881, 2.271, 7.474], [7.629, 9.064, 8.258], [7.266, 1.136, 3.928], [3.768, 8.205, 4.83], [3.987, 5.147, 8.215], [9.017, 8.338, 2.809], [3.719, 8.418, 0.6], [5.644, 1.561, 1.88], [1.294, 0.082, 3.031], [1.935, 0.126, 5.46], [5.946, 4.172, 2.685], [0.331, 1.955, 4.716], [7.543, 3.183, 1.025], [6.07, 2.313, 8.077], [4.503, 5.841, 5.983], [2.719, 5.542, 0.945], [0.131, 2.808, 0.451], [6.361, 8.885, 3.709], [0.165, 4.485, 5.491], [2.111, 0.642, 9.025], [3.614, 1.547, 6.687], [9.61, 7.068, 7.361], [0.444, 4.645, 2.669], [2.225, 3.559, 9.779], [8.038, 2.744, 6.237], [1.76, 7.781, 9.379], [9.152, 8.019, 0.056], [8.265, 8.713, 5.409], [5.015, 3.661, 0.321], [6.106, 7.488, 6.522], [2.963, 3.832, 5.921], [6.01, 0.04, 6.445], [2.981, 1.998, 4.097], [7.972, 6.101, 2.098], [1.12, 7.445, 2.058], [1.906, 6.064, 6.776]], "Si": [[3.817, 2.554, 5.401], [1.594, 1.139, 4.19], [8.627, 2.463, 0.106], [3.222, 5.187, 6.723], [6.453, 5.719, 2.524], [7.256, 3.278, 7.644], [9.526, 4.732, 3.947], [5.969, 3.072, 1.441], [2.475, 8.621, 5.658]]}}, "run_times": ["a learned potential's quench at 7 K/ps in LAMMPS, 4 melts to a run, 4 runs (400 to 403 atoms): 4,822 to 4,927 s each on 4 vCPUs (AMD EPYC).", "a learned potential's quench of 6 small cells in LAMMPS (82 atoms): 160 s on 4 vCPUs (AMD EPYC).", "r²SCAN relaxation, 6 runs (77 to 82 atoms): 11 to 61 s each on 16 vCPUs (AMD EPYC, Intel Xeon).", "r²SCAN single point, 6 runs (77 to 82 atoms): 4 to 6 s each on 16 vCPUs (AMD EPYC, Intel Xeon).", "HSE06 single point, 6 runs (77 to 82 atoms): 12 to 13 s each on 16 vCPUs (AMD EPYC)."]}